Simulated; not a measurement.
{"material": "Pm-3m ErMg(110) on F-43m SiGe(110)", "family": "metals on semiconductors and insulators", "design": {"substrate": "SiGe", "film": "ErMg", "fit": 1}, "method": "One abrupt interface between two stoichiometric slabs in vacuum, at 0 K, with the film strained to the substrate. Indices are on the axes of each space group's standard setting. Each crystal was relaxed beforehand in r²SCAN+rVV10 in VASP. The learned potential PET-MAD ranked its faces and endings, and with D3 chose the arrangement, and but for magnetic metals and some other magnets set the film's thinning and inner displacements and each slab's far face, which DFT holds as they are. r²SCAN+rVV10 in our DFT code (PAW, 480 eV, dipole correction) relaxed up to 6 Å on each side of the interface, and the same atoms of each slab alone, for up to three pairs of endings. The values are those of the pair with the highest work of separation less the cost of its two cuts, which is the potential's less what the bare slabs gain in DFT. Band edges are those of the unstrained bulk crystals in HSE06, plus any spin–orbit shift from r²SCAN in VASP, lined up by the atoms' potentials in each slab's middle, and followed to the interface along any field there.", "check_against_measurements": {"summary": "The barriers were compared with published measurements on 249 pairs, whatever face was measured and with a pair's two barriers related by its measured gap, and were 0.45 eV off for electrons and 0.53 for holes (root mean square), with the largest misses on wide gaps. Their differences between two substrates under one metal beat predicting none, though for electrons only narrowly without the gaps of over 5 eV, but those between two metals on one substrate didn't: they were 0.44 eV off against 0.38, though 70% of those measured at 0.2 eV or more had the right sign. The works were compared with those of 62 pairs, mostly from liquid drops on ceramics or glass and then raised by 28% (the median by which the solid metals' calculated surface energies exceed their liquids' measured surface tensions), and were 0.76 J/m² too high on average, most of all on nitrides, SiC and diamond, and their differences were worse than predicting none (1.04 against 0.54 J/m²). The dipole is unchecked. Where two metals' barriers were calculated to differ by 0.65 eV or more, the measured difference was typically a third of that, so a ranking of metals is the calculation's, and may not hold in real contacts. The 25 electron barriers that were calculated at 0.6 eV or less, with 1.5 eV or more for holes, were 0.5 eV too low on average. About a fifth of the library was added after this comparison: most of its magnets, ordered alloys and semimetals, every crystal of over 24 atoms, and those with Pr, Nd or a noble gas. Eleven electron barriers with those metals, seven of them Cr's, were then 0.77 eV off, or 0.43 without Cr on BN, which was 2.2 eV too low. Three more were stopped unfinished.", "properties": {"electron barrier": {"bar": "missed, with an error in a change of substrate of 0.63 eV, against a bar of 0.40 and 1.31 for predicting no change", "least_change_taken_as_resolved": "0.65 eV"}, "hole barrier": {"bar": "missed, with an error in a change of substrate of 0.80 eV, against a bar of 0.40 and 1.71 for predicting no change", "least_change_taken_as_resolved": "0.8 eV"}}, "failed": {"a barrier's change between two metals on one substrate": "an error of 0.44 eV, against a bar of 0.40 and 0.38 for predicting no change", "work of separation": "an error in a change of 1.04 J/m², against a bar of 0.45 and 0.54 for predicting no change"}}, "known_limit": "Against measurements of liquid metals on crystals with a gap, this method's works of separation did worse than predicting no change. They are those of ideal, clean faces, and can be many times the measured ones, above all on diamond, SiC and nitrides. Where our DFT code holds a lanthanide's 4f shell in the core, it uses pslibrary's PAW files with an added f projector. That projector was set by agreement with VASP, so a repeat in VASP isn't wholly independent. Our DFT code often warns that a k-mesh, which is shifted off Γ, lacks the crystal's symmetry. For 107 bulk crystals with that warning, the HSE06 gaps were within 0.1 eV of VASP's. Its effect on the slabs is untested.", "warnings": ["The 4f electrons of Er are held in the core, as for a trivalent atom, by pslibrary's PAW files with an added f projector that was set by agreement with VASP.", "Nothing tests how far the two crystals would react in time, or whether this interface could be grown. Other faces, endings or oxygen contents can give very different values."], "caution": "Some of these results are doubtful; see the notes after them.", "substrate": {"formula": "SiGe", "space_group": "F-43m", "lattice_lengths_A": [5.53, 5.53, 5.53], "face": "(110)", "cells_in_the_ending": 1, "outer_planes_before_relaxing": "SiGe, SiGe at 2.0 Å", "on_the_relaxed_bare_face": "each element's outermost atom lies at a depth of 0.0 Å for Ge and 0.8 Å for Si", "hse06_gap_eV": 1.01, "r2scan_rvv10_gap_without_spin_orbit_coupling_eV": 0.72, "spin_orbit_coupling_included": true, "bare_ionisation_energy_eV": 5.18, "bare_electron_affinity_eV": 4.17}, "film": {"formula": "ErMg", "space_group": "Pm-3m", "lattice_lengths_A": [3.749, 3.749, 3.749], "face": "(110)", "cells_in_the_ending": 1, "outer_planes_before_relaxing": "ErMg, ErMg at 2.7 Å", "on_the_relaxed_bare_face": "each element's outermost atom lies at a depth of 0.0 Å for Mg and 0.3 Å for Er", "note": "The lattice lengths are the unstrained crystal's, and the bare levels the strained film's.", "bare_work_function_eV": 3.61}, "fit": "1 cell of ErMg(110) on 1 of SiGe(110), with [001] along [1-10], in 21.6 Å² and 36 atoms; the film is strained by +4.3% and +4.3% in the plane and −2.0% along its normal", "values": {"electron_barrier_eV": 0.57, "hole_barrier_eV": 0.44, "work_of_separation_J_per_m2": 2.88, "shortest_distance_across_A": 2.73, "interface_dipole_eV": -1.13}, "standard_errors": {}, "definitions": {"electron_barrier_eV": "The substrate's conduction edge less the Fermi level.", "hole_barrier_eV": "The Fermi level less the substrate's valence edge.", "work_of_separation_J_per_m2": "The energy to part the interface into two relaxed slabs, with the film still strained.", "shortest_distance_across_A": "The shortest distance between an atom of the substrate and one of the film.", "interface_dipole_eV": "How far joining raises the film's levels against the substrate's, from where a common vacuum level puts them."}, "search": ["the learned potential PET-MAD, with D3's dispersion, relaxed 32 placings, and has a work of separation of 2.88 J/m² for this one", "SiGe ends, before relaxing and in one cell of its face, in SiGe, SiGe at 2.0 Å", "ErMg ends, before relaxing and in one cell of its face, in ErMg, ErMg at 2.7 Å", "the far face of SiGe, away from the interface, is capped with hydrogen, which the count of atoms includes", "the potential has no spin, and was given Y in place of Er"], "other_endings": [], "bonding": "shortest distance across 2.73 Å (Mg–Ge, the film's atom first); contacts within 1.17 times their covalent radii and 0.7 Å of both atoms' shortest: Mg–Ge 4.6 per nm² at 2.73 Å, Mg–Si 9.2 per nm² at 2.84 Å, Er–Ge 9.2 per nm² at 2.97 Å, Er–Si 9.2 per nm² at 3.11–3.32 Å", "structure": {"cell_A": [[3.911, 0.0, 0.0], [0.0, 5.53, 0.0], [0.0, 0.0, 50.4]], "symbols": "Ge Si Ge Si Ge Si Ge Si Ge Si Ge Si Ge Si Ge Si Ge Si Ge Si Ge Si Ge Si H H Er Mg Er Mg Er Mg Er Mg Er Mg", "substrate_atoms": 26, "positions_from_the_learned_potential_A": [[1.96, 2.75, 8.76], [0.01, 1.4, 8.75], [0.01, 0.0, 10.68], [1.96, 4.15, 10.68], [1.96, 2.77, 12.64], [0.0, 1.38, 12.64], [0.0, 0.0, 14.59], [1.96, 4.15, 14.59], [1.96, 2.77, 16.55], [0.0, 1.38, 16.55], [0.0, 5.53, 18.5], [1.96, 4.15, 18.5], [1.96, 2.77, 20.46], [0.0, 1.38, 20.46], [0.0, 0.0, 22.41], [1.96, 4.15, 22.41], [1.96, 2.77, 24.37], [0.0, 1.38, 24.37], [3.91, 5.52, 26.31], [1.95, 4.14, 26.34], [1.95, 2.77, 28.31], [3.9, 1.37, 28.26], [3.91, 0.03, 30.23], [1.95, 4.0, 30.42], [1.96, 3.64, 7.51], [0.01, 0.52, 7.54], [1.95, 1.33, 42.72], [3.9, 4.09, 42.89], [1.94, 4.1, 40.26], [3.91, 1.34, 40.18], [1.95, 1.34, 37.58], [3.9, 4.1, 37.58], [1.95, 4.08, 35.04], [3.91, 1.31, 34.8], [1.95, 1.38, 32.07], [3.9, 4.07, 32.49]], "relaxed_positions_A": [[1.96, 2.75, 8.76], [0.01, 1.4, 8.75], [0.01, 0.0, 10.68], [1.96, 4.15, 10.68], [1.96, 2.77, 12.64], [0.0, 1.38, 12.64], [0.0, 0.0, 14.59], [1.96, 4.15, 14.59], [1.96, 2.77, 16.55], [0.0, 1.38, 16.55], [0.0, 5.53, 18.5], [1.96, 4.15, 18.5], [1.96, 2.77, 20.46], [0.0, 1.38, 20.46], [0.0, 0.0, 22.41], [1.96, 4.15, 22.41], [1.96, 2.77, 24.37], [0.0, 1.38, 24.37], [3.91, 5.53, 26.31], [1.95, 4.14, 26.34], [1.95, 2.77, 28.33], [3.91, 1.36, 28.28], [3.91, 0.05, 30.27], [1.95, 3.98, 30.45], [1.96, 3.64, 7.51], [0.01, 0.52, 7.54], [1.95, 1.34, 42.67], [3.91, 4.11, 42.84], [1.95, 4.11, 40.21], [3.91, 1.35, 40.13], [1.95, 1.35, 37.53], [3.91, 4.12, 37.53], [1.95, 4.08, 35.03], [3.91, 1.31, 34.8], [1.95, 1.34, 32.09], [3.91, 4.02, 32.51]], "largest_force_eV_per_A": 0.018}, "notes_on_the_results": {"warnings": ["Alone, the slab of SiGe has states deep in its gap, as a face that isn't fully reconstructed does. Its bare levels, the dipole and the work may therefore be far from a real surface's, and so may the line-up where the crystals hardly bond."]}, "run_times": ["structure search with the learned potential PET-MAD and D3 (36 atoms): 99 s on 16 vCPUs (AMD EPYC).", "r²SCAN+rVV10 potentials and edges of a bulk crystal in our DFT code (2 atoms): 3 s on 16 vCPUs (AMD EPYC).", "HSE06 band edges of a bulk crystal in our DFT code (2 atoms): 4 s on 16 vCPUs (AMD EPYC).", "r²SCAN+rVV10 relaxation of a slab in our DFT code, 3 runs (10 to 36 atoms): 20 to 79 s each on 16 vCPUs (AMD EPYC, Intel Xeon).", "r²SCAN+rVV10 single point of a slab in our DFT code, 3 runs (10 to 36 atoms): 9 to 68 s each on 16 vCPUs (AMD EPYC, Intel Xeon)."]}